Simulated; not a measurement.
{"series": "Diffusion of Sb along interfaces of Mo (bcc)", "what_changes": "the liner or cap", "about": "These values are gathered from the members' own records, and the series may have further members that aren't given here. A pair of members is compared in the methods that have both. The methods disagree on it if two put it in opposite orders, each by more than any stated margin, and it's otherwise too close to tell if one is within that margin. Signs are counted likewise. A percentage is null where the mean size is within the margin. Agreement between methods doesn't show that they're right.", "quantities": [{"quantity": "activation energy in the easiest direction, in eV", "methods_and_checks": ["r²SCAN forms and saddles in the DFT code, from a learned potential's search, with the other methods as single points on those structures, scaled to their own lattices. They're at 0 K, with one defect in a small periodic cell. Each activation energy counts from the lowest state in its own cell, so an interface that binds the mover can have a higher one than the crystal and still carry more. H, B, C, N and O were made to travel only as interstitials. Guests weren't tried inside the liner or cap. This sort missed its lab check, of activation energies along wires' interfaces. Differences between liners or caps were off by 0.39 eV, or 128% of their measured size. Real liners and caps are often amorphous, and ours are crystals."], "members": [{"member": "coincidence interface of Mo(001) with TiN(001)", "r²SCAN": 2.88, "PBEsol": 2.86, "RPBE": 2.47}, {"member": "coincidence interface of Mo(110) with Ti-terminated TiN(111)", "r²SCAN": 3.96, "PBEsol": 3.85, "RPBE": 3.57}, {"member": "coincidence interface of Mo(110) with β-Si3N4(0001)", "r²SCAN": 4.62, "PBEsol": 4.55, "RPBE": 4.24}], "agreement": {"margin": 0.05, "all methods": {"on_each_member's_sign": {"agree": 3, "disagree": 0}, "on_each_pair's_order": {"agree": 3, "disagree": 0}}, "PBEsol against r²SCAN": {"on_each_member's_sign": {"agree": 3, "disagree": 0}, "on_each_pair's_order": {"agree": 3, "disagree": 0}, "mean_difference": -0.0667, "mean_absolute_difference_as_percent_of_the_mean_size": 1.7, "mean_absolute_difference_in_changes_between_members_as_percent_of_their_mean_size": 5.2}, "RPBE against r²SCAN": {"on_each_member's_sign": {"agree": 3, "disagree": 0}, "on_each_pair's_order": {"agree": 3, "disagree": 0}, "mean_difference": -0.393, "mean_absolute_difference_as_percent_of_the_mean_size": 10.3, "mean_absolute_difference_in_changes_between_members_as_percent_of_their_mean_size": 1.7}}}, {"quantity": "segregation energy of the lowest state, in eV (negative where it's bound)", "methods_and_checks": ["r²SCAN forms and saddles in the DFT code, from a learned potential's search, with the other methods as single points on those structures, scaled to their own lattices. They're at 0 K, with one defect in a small periodic cell. Each activation energy counts from the lowest state in its own cell, so an interface that binds the mover can have a higher one than the crystal and still carry more. H, B, C, N and O were made to travel only as interstitials. Guests weren't tried inside the liner or cap. This sort missed its lab check, of activation energies along wires' interfaces. Differences between liners or caps were off by 0.39 eV, or 128% of their measured size. Real liners and caps are often amorphous, and ours are crystals."], "members": [{"member": "coincidence interface of Mo(001) with TiN(001)", "r²SCAN": -1.55, "PBEsol": -1.44, "RPBE": -1.41}, {"member": "coincidence interface of Mo(110) with Ti-terminated TiN(111)", "r²SCAN": -0.95, "PBEsol": -0.94, "RPBE": -0.89}, {"member": "coincidence interface of Mo(110) with β-Si3N4(0001)", "r²SCAN": -1.45, "PBEsol": -1.33, "RPBE": -1.43}], "agreement": {"margin": 0.05, "all methods": {"on_each_member's_sign": {"agree": 3, "disagree": 0}, "on_each_pair's_order": {"agree": 2, "disagree": 0, "too_close_to_tell": 1}}, "PBEsol against r²SCAN": {"on_each_member's_sign": {"agree": 3, "disagree": 0}, "on_each_pair's_order": {"agree": 3, "disagree": 0}, "mean_difference": 0.08, "mean_absolute_difference_as_percent_of_the_mean_size": 6.1, "mean_absolute_difference_in_changes_between_members_as_percent_of_their_mean_size": 18.3}, "RPBE against r²SCAN": {"on_each_member's_sign": {"agree": 3, "disagree": 0}, "on_each_pair's_order": {"agree": 2, "disagree": 0, "too_close_to_tell": 1}, "mean_difference": 0.0733, "mean_absolute_difference_as_percent_of_the_mean_size": 5.6, "mean_absolute_difference_in_changes_between_members_as_percent_of_their_mean_size": 20.0}}}, {"quantity": "activation energy in the easiest direction less the perfect crystal's, in eV", "methods_and_checks": ["r²SCAN forms and saddles in the DFT code, from a learned potential's search, with the other methods as single points on those structures, scaled to their own lattices. They're at 0 K, with one defect in a small periodic cell. Each activation energy counts from the lowest state in its own cell, so an interface that binds the mover can have a higher one than the crystal and still carry more. H, B, C, N and O were made to travel only as interstitials. Guests weren't tried inside the liner or cap. This sort missed its lab check, of activation energies along wires' interfaces. Differences between liners or caps were off by 0.39 eV, or 128% of their measured size. Real liners and caps are often amorphous, and ours are crystals."], "members": [{"member": "coincidence interface of Mo(001) with TiN(001)", "r²SCAN": -1.3, "PBEsol": -1.16, "RPBE": -1.27}, {"member": "coincidence interface of Mo(110) with Ti-terminated TiN(111)", "r²SCAN": -0.22, "PBEsol": -0.17, "RPBE": -0.17}, {"member": "coincidence interface of Mo(110) with β-Si3N4(0001)", "r²SCAN": 0.44, "PBEsol": 0.53, "RPBE": 0.5}], "agreement": {"margin": 0.05, "all methods": {"on_each_member's_sign": {"agree": 3, "disagree": 0}, "on_each_pair's_order": {"agree": 3, "disagree": 0}}, "PBEsol against r²SCAN": {"on_each_member's_sign": {"agree": 3, "disagree": 0}, "on_each_pair's_order": {"agree": 3, "disagree": 0}, "mean_difference": 0.0933, "mean_absolute_difference_as_percent_of_the_mean_size": 14.3, "mean_absolute_difference_in_changes_between_members_as_percent_of_their_mean_size": 5.2}, "RPBE against r²SCAN": {"on_each_member's_sign": {"agree": 3, "disagree": 0}, "on_each_pair's_order": {"agree": 3, "disagree": 0}, "mean_difference": 0.0467, "mean_absolute_difference_as_percent_of_the_mean_size": 7.1, "mean_absolute_difference_in_changes_between_members_as_percent_of_their_mean_size": 1.7}}}, {"quantity": "activation energy of that mover's dilute flux in the easiest direction less the perfect crystal's, in eV (with the segregation energy counted)", "methods_and_checks": ["r²SCAN forms and saddles in the DFT code, from a learned potential's search, with the other methods as single points on those structures, scaled to their own lattices. They're at 0 K, with one defect in a small periodic cell. Each activation energy counts from the lowest state in its own cell, so an interface that binds the mover can have a higher one than the crystal and still carry more. H, B, C, N and O were made to travel only as interstitials. Guests weren't tried inside the liner or cap. This sort missed its lab check, of activation energies along wires' interfaces. Differences between liners or caps were off by 0.39 eV, or 128% of their measured size. Real liners and caps are often amorphous, and ours are crystals."], "members": [{"member": "coincidence interface of Mo(001) with TiN(001)", "r²SCAN": -2.85, "PBEsol": -2.6, "RPBE": -2.69}, {"member": "coincidence interface of Mo(110) with Ti-terminated TiN(111)", "r²SCAN": -1.17, "PBEsol": -1.1, "RPBE": -1.06}, {"member": "coincidence interface of Mo(110) with β-Si3N4(0001)", "r²SCAN": -1.01, "PBEsol": -0.8, "RPBE": -0.93}], "agreement": {"margin": 0.05, "all methods": {"on_each_member's_sign": {"agree": 3, "disagree": 0}, "on_each_pair's_order": {"agree": 3, "disagree": 0}}, "PBEsol against r²SCAN": {"on_each_member's_sign": {"agree": 3, "disagree": 0}, "on_each_pair's_order": {"agree": 3, "disagree": 0}, "mean_difference": 0.177, "mean_absolute_difference_as_percent_of_the_mean_size": 10.5, "mean_absolute_difference_in_changes_between_members_as_percent_of_their_mean_size": 9.8}, "RPBE against r²SCAN": {"on_each_member's_sign": {"agree": 3, "disagree": 0}, "on_each_pair's_order": {"agree": 3, "disagree": 0}, "mean_difference": 0.117, "mean_absolute_difference_as_percent_of_the_mean_size": 7.0, "mean_absolute_difference_in_changes_between_members_as_percent_of_their_mean_size": 4.3}}}]}